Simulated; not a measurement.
{"series": "OH replaced by X (3.7 per nm², or 1 for each (1×1) cell of the unreconstructed face), on hydroxylated monoclinic ZrO₂(001), with 7.5 bridging OH per nm²", "what_changes": "the halogen X", "about": "These values are gathered from the members' own records, and the series may have further members that aren't given here. A pair of members is compared in the methods that have both. The methods disagree on it if two put it in opposite orders, each by more than any stated margin, and it's otherwise too close to tell if one is within that margin. Signs are counted likewise. A percentage is null where the mean size is within the margin. Agreement between methods doesn't show that they're right.", "quantities": [{"quantity": "the mean energy of OH(surface) + HX(g) → X(surface) + H₂O(g), in eV", "methods_and_checks": ["r²SCAN+rVV10, on the lowest structures that a search on learned potentials and DFT's relaxations found. A mean or a change counts from the starting surface. RPBE, rev-vdW-DF2 and HSE06 are single points on the r²SCAN+rVV10 structures and lattice, and of those only rev-vdW-DF2 has dispersion. The cell keeps the untreated lattice, so a modified layer can be strained. Energies have no zero-point, thermal or spin–orbit terms, and none is a barrier. These values haven't been checked against measurements."], "members": [{"member": "F", "note": "The added atoms lie on the surface, and break none of its back bonds.", "r²SCAN+rVV10": -0.48, "RPBE": -0.57, "rev-vdW-DF2": -0.44, "HSE06": -0.49}, {"member": "Cl", "note": "The added atoms lie on the surface, and break none of its back bonds.", "r²SCAN+rVV10": -0.01, "RPBE": -0.06, "rev-vdW-DF2": -0.01, "HSE06": -0.04}, {"member": "Br", "note": "The added atoms lie on the surface, and break none of its back bonds.", "r²SCAN+rVV10": -0.05, "RPBE": -0.06, "rev-vdW-DF2": -0.04, "HSE06": -0.04}], "agreement": {"margin": 0.03, "all methods": {"on_each_member's_sign": {"agree": 2, "disagree": 0, "too_close_to_tell": 1}, "on_each_pair's_order": {"agree": 2, "disagree": 0, "too_close_to_tell": 1}}, "RPBE against r²SCAN+rVV10": {"on_each_member's_sign": {"agree": 2, "disagree": 0, "too_close_to_tell": 1}, "on_each_pair's_order": {"agree": 2, "disagree": 0, "too_close_to_tell": 1}, "mean_difference": -0.05, "mean_absolute_difference_as_percent_of_the_mean_size": 27.8, "mean_absolute_difference_in_changes_between_members_as_percent_of_their_mean_size": 17.0}, "rev-vdW-DF2 against r²SCAN+rVV10": {"on_each_member's_sign": {"agree": 2, "disagree": 0, "too_close_to_tell": 1}, "on_each_pair's_order": {"agree": 2, "disagree": 0, "too_close_to_tell": 1}, "mean_difference": 0.0167, "mean_absolute_difference_as_percent_of_the_mean_size": 9.3, "mean_absolute_difference_in_changes_between_members_as_percent_of_their_mean_size": 8.5}, "HSE06 against r²SCAN+rVV10": {"on_each_member's_sign": {"agree": 2, "disagree": 0, "too_close_to_tell": 1}, "on_each_pair's_order": {"agree": 2, "disagree": 0, "too_close_to_tell": 1}, "mean_difference": -0.01, "mean_absolute_difference_as_percent_of_the_mean_size": 9.3, "mean_absolute_difference_in_changes_between_members_as_percent_of_their_mean_size": 8.5}}}, {"quantity": "the rise of the vacuum level over the slab's inside, in eV", "methods_and_checks": ["r²SCAN+rVV10, on the lowest structures that a search on learned potentials and DFT's relaxations found. A mean or a change counts from the starting surface. RPBE, rev-vdW-DF2 and HSE06 are single points on the r²SCAN+rVV10 structures and lattice, and of those only rev-vdW-DF2 has dispersion. The cell keeps the untreated lattice, so a modified layer can be strained. Energies have no zero-point, thermal or spin–orbit terms, and none is a barrier. These values haven't been checked against measurements."], "members": [{"member": "F", "r²SCAN+rVV10": 0.73, "RPBE": 0.71, "rev-vdW-DF2": 0.71, "HSE06": 0.74}, {"member": "Cl", "r²SCAN+rVV10": 0.84, "RPBE": 0.87, "rev-vdW-DF2": 0.79, "HSE06": 0.83}, {"member": "Br", "r²SCAN+rVV10": 1.16, "RPBE": 1.16, "rev-vdW-DF2": 1.07, "HSE06": 1.15}], "agreement": {"margin": 0.03, "all methods": {"on_each_member's_sign": {"agree": 3, "disagree": 0}, "on_each_pair's_order": {"agree": 3, "disagree": 0}}, "RPBE against r²SCAN+rVV10": {"on_each_member's_sign": {"agree": 3, "disagree": 0}, "on_each_pair's_order": {"agree": 3, "disagree": 0}, "mean_difference": 0.00333, "mean_absolute_difference_as_percent_of_the_mean_size": 1.8, "mean_absolute_difference_in_changes_between_members_as_percent_of_their_mean_size": 11.6}, "rev-vdW-DF2 against r²SCAN+rVV10": {"on_each_member's_sign": {"agree": 3, "disagree": 0}, "on_each_pair's_order": {"agree": 3, "disagree": 0}, "mean_difference": -0.0533, "mean_absolute_difference_as_percent_of_the_mean_size": 5.9, "mean_absolute_difference_in_changes_between_members_as_percent_of_their_mean_size": 16.3}, "HSE06 against r²SCAN+rVV10": {"on_each_member's_sign": {"agree": 3, "disagree": 0}, "on_each_pair's_order": {"agree": 3, "disagree": 0}, "mean_difference": -0.00333, "mean_absolute_difference_as_percent_of_the_mean_size": 1.1, "mean_absolute_difference_in_changes_between_members_as_percent_of_their_mean_size": 4.7}}}]}